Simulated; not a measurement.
{"series": "Adsorption of the hydrides of group 15 on bare wurtzite ZnO(10-10)", "what_changes": "the element", "about": "These values are gathered from the members' own records, and the series may have further members that aren't given here. A pair of members is compared in the methods that have both. The methods disagree on it if two put it in opposite orders, each by more than any stated margin, and it's otherwise too close to tell if one is within that margin. Signs are counted likewise. A percentage is null where the mean size is within the margin. Agreement between methods doesn't show that they're right.", "quantities": [{"quantity": "adsorption energy, in eV", "methods_and_checks": ["Plane-wave PAW DFT, with one adsorbate in a periodic slab's cell. A learned potential proposed the poses, r²SCAN+rVV10 relaxed the best, and the other functionals took its lowest structure, which they relaxed again on metals and left as it was elsewhere, so another form may be lower in them. Each value is for the lowest structure found in which the adsorbate stays whole, counted from the clean slab and the free adsorbate, and is negative for binding. A member that reacted in every start, or in effect in its lowest structure, is missing. Reactions weren't searched for and no barrier was calculated, so a member with no remark on a lower product may be only metastable too. Members can also differ in their cell, as each one's coverage shows, and unlike surfaces in their slab's thickness and in how fully they're ended."], "members": [{"member": "NH3", "note": "0.7 per nm²; N bonded to the surface's Zn at 2.04 Å, hydrogen-bonded", "r²SCAN+rVV10": -1.46, "rev-vdW-DF2": -1.35, "RPBE-D3": -1.39, "HSE06-D3": -1.4, "ωB97M-V": -1.41}, {"member": "PH3", "note": "0.7 per nm²; P bonded to the surface's Zn at 2.38 Å; its class is unchecked against measurements", "r²SCAN+rVV10": -1.05, "rev-vdW-DF2": -0.94, "RPBE-D3": -0.99, "HSE06-D3": -1.05, "ωB97M-V": -0.96}, {"member": "AsH3", "note": "0.7 per nm²; As bonded to the surface's Zn at 2.50 Å; its class is unchecked against measurements", "r²SCAN+rVV10": -0.88, "rev-vdW-DF2": -0.75, "RPBE-D3": -0.83, "HSE06-D3": -0.94, "ωB97M-V": -0.84}], "agreement": {"margin": 0.05, "all methods": {"on_each_member's_sign": {"agree": 3, "disagree": 0}, "on_each_pair's_order": {"agree": 3, "disagree": 0}}, "rev-vdW-DF2 against r²SCAN+rVV10": {"on_each_member's_sign": {"agree": 3, "disagree": 0}, "on_each_pair's_order": {"agree": 3, "disagree": 0}, "mean_difference": 0.117, "mean_absolute_difference_as_percent_of_the_mean_size": 10.3, "mean_absolute_difference_in_changes_between_members_as_percent_of_their_mean_size": 3.4}, "RPBE-D3 against r²SCAN+rVV10": {"on_each_member's_sign": {"agree": 3, "disagree": 0}, "on_each_pair's_order": {"agree": 3, "disagree": 0}, "mean_difference": 0.06, "mean_absolute_difference_as_percent_of_the_mean_size": 5.3, "mean_absolute_difference_in_changes_between_members_as_percent_of_their_mean_size": 3.4}, "HSE06-D3 against r²SCAN+rVV10": {"on_each_member's_sign": {"agree": 3, "disagree": 0}, "on_each_pair's_order": {"agree": 3, "disagree": 0}, "mean_difference": 0.0, "mean_absolute_difference_as_percent_of_the_mean_size": 3.5, "mean_absolute_difference_in_changes_between_members_as_percent_of_their_mean_size": 20.7}, "ωB97M-V against r²SCAN+rVV10": {"on_each_member's_sign": {"agree": 3, "disagree": 0}, "on_each_pair's_order": {"agree": 3, "disagree": 0}, "mean_difference": 0.06, "mean_absolute_difference_as_percent_of_the_mean_size": 5.3, "mean_absolute_difference_in_changes_between_members_as_percent_of_their_mean_size": 8.6}}}]}